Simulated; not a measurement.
{"formula": "Li2SiAs2", "space_group": "Ibam", "property": "Bader charges", "method": {"name": "r²SCAN, with Bader's analysis of the density", "program": "our DFT code", "known_error": "In our tests on over 100 crystals, our DFT code's and VASP's mean charges of an element differed by 0.01 e in the median, and by about 0.3 e at most, in perchlorates, where our DFT code's match a calculation with all the electrons."}, "notes": ["A Bader charge is not an oxidation state: in a salt it's usually smaller, and in an alloy it also counts how the atoms share the space.", "Our own script averages the atoms' charges, and gives any maximum of the density on a bond between two like atoms of a non-metal or metalloid to those atoms."], "structure": {"cell": {"a": 6.526, "b": 9.863, "c": 6.225}, "sites": [["Li", "8j", 0.1155, 0.3703, 0], ["Si", "4a", 0, 0, 0.25], ["As", "8j", 0.2094, 0.1165, 0]], "relaxed_in": "r²SCAN", "starting_structure": "a guess, made by putting other elements into another crystal's structure, and relaxing or resizing it with learned potentials"}, "values": {"mean_charges_e": {"Li": 0.88, "Si": 1.2, "As": -1.49}, "mean_basin_volumes_Å3": {"Li": 4.2, "Si": 13.8, "As": 39.0}}, "ground_state": {"method": "r²SCAN", "program": "our DFT code", "energy_above_hull_meV_per_atom": 48, "magnetic_order": "none"}, "notes_on_the_results": {"notes": ["The remaining notes are on the crystal's structure and ground state.", "The crystal lies 48 meV per atom above another structure of this formula, one from our own calculations in space group P2_12_12_1.", "At its size, the gap in r²SCAN is typically 20 to 40% too narrow, by our tests, and can be under half the real one."]}, "run_times": {"this_property": ["Our DFT code, r²SCAN single point with Bader charges (10 atoms, 200 k-points): 20 s on 4 vCPUs (Intel Xeon)."]}}